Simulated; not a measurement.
{"formula": "V2CSe2", "space_group": "P-3m1", "property": "Bader charges", "method": {"name": "r²SCAN+rVV10, with Bader's analysis of the density", "program": "our DFT code", "known_error": "In our tests on over 100 crystals, our DFT code's and VASP's mean charges of an element differed by 0.01 e in the median, and by about 0.3 e at most, in perchlorates, where our DFT code's match a calculation with all the electrons."}, "notes": ["A Bader charge is not an oxidation state: in a salt it's usually smaller, and in an alloy it also counts how the atoms share the space.", "Our own script averages the atoms' charges, and gives any maximum of the density on a bond between two like atoms of a non-metal or metalloid to those atoms.", "Electrons between the atoms, as in an electride, count as an atom's unless the density has a maximum there."], "caution": "The crystal's structure or ground state is in some doubt; see the notes after the results.", "structure": {"cell": {"a": 3.118, "c": 8.848}, "sites": [["V", "2d", "1/3", "2/3", 0.119], ["C", "1a", 0, 0, 0], ["Se", "2d", "1/3", "2/3", 0.6872]], "relaxed_in": "r²SCAN+rVV10", "starting_structure": "a guess, made by putting other elements into a known structure and scaling its cell"}, "values": {"mean_charges_e": {"V": 1.46, "C": -1.76, "Se": -0.58}, "mean_basin_volumes_Å3": {"V": 8.3, "C": 11.4, "Se": 23.2}}, "ground_state": {"method": "r²SCAN+rVV10", "program": "our DFT code", "energy_above_hull_meV_per_atom": 104, "magnetic_order": "antiferromagnetic", "kind_of_order_is_decided_in_this_method": false}, "notes_on_the_results": {"notes": ["The remaining notes are on the crystal's structure and ground state.", "The magnetic order is undecided, since the lowest states are too close to rank with confidence. DFT often gives a metal weak moments that the real one lacks, so this one's may not be real."]}, "run_times": {"this_property": ["Our DFT code, r²SCAN+rVV10 single point with Bader charges (10 atoms, 768 k-points, spin-polarised): 2.5 min on 16 vCPUs (Intel Xeon)."]}}